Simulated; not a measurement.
{"material": "Pnnm PtO₂(100) on F-43m ZnSe(110)", "family": "junctions of semiconductors and insulators", "design": {"substrate": "ZnSe", "film": "PtO2", "fit": 1}, "method": "One abrupt interface between two stoichiometric slabs in vacuum, at 0 K, with the film strained to the substrate. Indices are on the axes of each space group's standard setting. Each crystal was relaxed beforehand in r²SCAN+rVV10 in VASP. The learned potential PET-MAD ranked its faces and endings, and with D3 chose the arrangement, and but for magnetic metals and some other magnets set the film's thinning and inner displacements and each slab's far face, which DFT holds as they are. r²SCAN+rVV10 in our DFT code (PAW, 480 eV, dipole correction) relaxed up to 6 Å on each side of the interface, and the same atoms of each slab alone, for up to three pairs of endings. The values are those of the pair with the highest work of separation less the cost of its two cuts, which is the potential's less what the bare slabs gain in DFT. Band edges are those of the unstrained bulk crystals in HSE06, plus any spin–orbit shift from r²SCAN in VASP, lined up by the atoms' potentials in each slab's middle, and followed to the interface along any field there.", "check_against_measurements": {"summary": "The valence offsets were compared with published measurements on 103 pairs, whatever face was measured, and the conduction offsets on 40, many of them derived from measured gaps. They were 0.91 and 0.93 eV off (root mean square). Half of the valence offsets were within 0.38 eV, but 19 missed by over 1 eV, and the worst by 3.9 eV. Sorted afterwards, those with a face that is said to be made neutral by a partly filled plane, or with a warning of a field, did no better than predicting no change, and those with a gap of over 6 eV were about 1.2 eV off. The work and the dipole are unchecked. About a fifth of the library was added after this comparison: most of its magnets, ordered alloys and semimetals, every crystal of over 24 atoms, and those with Pr, Nd or a noble gas.", "properties": {"valence offset": {"bar": "missed, with a mean error in a change of 0.92 eV, against a bar of 0.35 and 1.76 for predicting no change", "least_change_taken_as_resolved": "0.95 eV"}, "conduction offset": {"bar": "missed, with a mean error in a change of 0.70 eV, against a bar of 0.35 and 1.42 for predicting no change", "least_change_taken_as_resolved": "0.95 eV"}}}, "known_limit": "Our DFT code often warns that a k-mesh, which is shifted off Γ, lacks the crystal's symmetry. For 107 bulk crystals with that warning, the HSE06 gaps were within 0.1 eV of VASP's. Its effect on the slabs is untested.", "warnings": ["Nothing tests how far the two crystals would react in time, or whether this interface could be grown. Other faces, endings or oxygen contents can give very different values."], "caution": "Some of these results are doubtful; see the notes after them.", "substrate": {"formula": "ZnSe", "space_group": "F-43m", "lattice_lengths_A": [5.645, 5.645, 5.645], "face": "(110)", "cells_in_the_ending": 1, "outer_planes_before_relaxing": "ZnSe, ZnSe at 2.0 Å", "on_the_relaxed_bare_face": "each element's outermost atom lies at a depth of 0.0 Å for Se and 0.6 Å for Zn", "hse06_gap_eV": 2.34, "r2scan_rvv10_gap_without_spin_orbit_coupling_eV": 1.87, "spin_orbit_coupling_included": true, "bare_ionisation_energy_eV": 6.18, "bare_electron_affinity_eV": 3.83}, "film": {"formula": "PtO2", "space_group": "Pnnm", "lattice_lengths_A": [4.501, 4.525, 3.154], "face": "(100)", "cells_in_the_ending": 1, "outer_planes_before_relaxing": "O, Pt at 0.6 Å, O at 1.3 Å, O at 2.3 Å", "on_the_relaxed_bare_face": "each element's outermost atom lies at a depth of 0.0 Å for O and 0.9 Å for Pt", "note": "The lattice lengths are the unstrained crystal's, and the bare levels the strained film's.", "hse06_gap_eV": 2.11, "r2scan_rvv10_gap_without_spin_orbit_coupling_eV": 0.87, "spin_orbit_coupling_included": true, "bare_ionisation_energy_eV": 7.99, "bare_electron_affinity_eV": 5.88}, "fit": "3 cells of PtO₂(100) on 2 of ZnSe(110), with [01-1] along [001], in 45.1 Å² and 130 atoms; the film is strained by +3.3% and +1.9% in the plane and −3.0% along its normal", "values": {"valence_offset_eV": -0.47, "conduction_offset_eV": -0.7, "work_of_separation_J_per_m2": 1.31, "shortest_distance_across_A": 1.91, "interface_dipole_eV": 1.35, "alignment": "staggered (type II), with the lower conduction edge in PtO₂ and the higher valence edge in ZnSe"}, "standard_errors": {}, "definitions": {"valence_offset_eV": "The film's valence edge less the substrate's.", "conduction_offset_eV": "The film's conduction edge less the substrate's.", "work_of_separation_J_per_m2": "The energy to part the interface into two relaxed slabs, with the film still strained.", "shortest_distance_across_A": "The shortest distance between an atom of the substrate and one of the film.", "interface_dipole_eV": "How far joining raises the film's levels against the substrate's, from where a common vacuum level puts them."}, "search": ["the learned potential PET-MAD, with D3's dispersion, relaxed 32 placings, and has a work of separation of 1.21 J/m² for this one", "ZnSe ends, before relaxing and in one cell of its face, in ZnSe, ZnSe at 2.0 Å", "PtO₂ ends, before relaxing and in one cell of its face, in O, Pt at 0.6 Å, O at 1.3 Å, O at 2.3 Å"], "other_endings": [], "bonding": "shortest distance across 1.91 Å (O–Zn, the film's atom first); contacts within 1.17 times their covalent radii and 0.7 Å of both atoms' shortest: O–Zn 4.4 per nm² at 1.91–1.97 Å, Pt–Se 4.4 per nm² at 2.41–2.57 Å", "structure": {"cell_A": [[0.0, 5.645, 0.0], [-7.983, 0.0, 0.0], [0.0, 0.0, 53.76]], "symbols": "Zn Se Zn Se Zn Se Zn Se Zn Se Zn Se Zn Se Zn Se Zn Se Zn Se Zn Se Zn Se Zn Se Zn Se Zn Se Zn Se Zn Se Zn Se Zn Se Zn Se O Pt O O Pt O O Pt O O Pt O O Pt O O Pt O O Pt O O Pt O O Pt O O Pt O O Pt O O Pt O O Pt O O Pt O O Pt O O Pt O O Pt O O Pt O O Pt O O Pt O O Pt O O Pt O O Pt O O Pt O O Pt O O Pt O O Pt O O Pt O O Pt O O Pt O", "substrate_atoms": 40, "positions_from_the_learned_potential_A": [[-2.0, 3.24, 7.21], [-0.0, 4.36, 6.58], [-3.99, 5.63, 8.65], [-2.0, 1.41, 8.75], [-1.99, 2.83, 10.75], [-3.99, 4.25, 10.7], [-3.99, 0.0, 12.72], [-2.0, 1.41, 12.72], [-2.0, 2.82, 14.71], [-3.99, 4.23, 14.71], [-3.99, 0.0, 16.71], [-2.0, 1.41, 16.71], [-2.0, 2.82, 18.71], [-3.99, 4.23, 18.71], [-4.08, 0.09, 20.64], [-1.97, 1.34, 20.66], [-2.02, 2.92, 22.48], [-4.0, 4.23, 22.53], [-3.52, 5.47, 24.55], [-2.31, 1.86, 24.6], [-5.99, 3.24, 7.21], [-3.99, 4.36, 6.58], [-7.98, 5.63, 8.65], [-5.99, 1.41, 8.75], [-5.99, 2.83, 10.75], [-7.98, 4.25, 10.7], [0.0, 0.0, 12.72], [-5.99, 1.41, 12.72], [-5.99, 2.82, 14.71], [0.0, 4.23, 14.71], [0.0, 0.0, 16.71], [-5.99, 1.41, 16.71], [-5.99, 2.82, 18.71], [0.0, 4.23, 18.71], [-7.9, 5.61, 20.72], [-6.03, 1.51, 20.77], [-5.89, 2.78, 23.04], [-0.01, 4.22, 22.76], [-0.29, 0.38, 24.41], [-5.78, 0.73, 24.4], [-5.16, 0.01, 47.18], [-6.02, 4.05, 46.37], [-4.06, 4.1, 45.78], [-6.74, 5.08, 44.85], [-6.02, 1.24, 44.21], [-5.3, 3.05, 43.59], [-5.29, 0.22, 42.65], [-6.01, 4.06, 42.03], [-4.07, 4.13, 41.43], [-6.73, 5.07, 40.45], [-6.02, 1.24, 39.84], [-5.31, 3.06, 39.25], [-5.3, 0.23, 38.26], [-6.01, 4.06, 37.66], [-4.07, 4.13, 37.06], [-6.73, 5.07, 36.08], [-6.02, 1.24, 35.48], [-5.31, 3.06, 34.88], [-5.3, 0.23, 33.89], [-6.01, 4.06, 33.29], [-4.07, 4.13, 32.7], [-6.73, 5.07, 31.71], [-6.01, 1.24, 31.12], [-5.29, 3.05, 30.52], [-5.3, 0.22, 29.55], [-6.0, 4.05, 28.94], [-4.06, 4.11, 28.28], [-6.7, 5.02, 27.34], [-6.02, 1.29, 26.72], [-5.18, 3.01, 26.03], [-7.82, 3.78, 47.18], [-0.7, 2.17, 46.37], [-6.72, 2.22, 45.78], [-1.42, 3.2, 44.85], [-0.7, 5.0, 44.21], [-7.96, 1.17, 43.59], [-7.95, 3.98, 42.65], [-0.69, 2.18, 42.03], [-6.73, 2.25, 41.43], [-1.41, 3.19, 40.45], [-0.69, 5.0, 39.84], [-7.97, 1.17, 39.25], [-7.97, 4.0, 38.26], [-0.69, 2.18, 37.66], [-6.73, 2.25, 37.06], [-1.41, 3.19, 36.08], [-0.69, 5.0, 35.48], [-7.97, 1.17, 34.88], [-7.97, 4.0, 33.89], [-0.69, 2.18, 33.29], [-6.73, 2.25, 32.7], [-1.41, 3.19, 31.71], [-0.69, 5.01, 31.12], [-7.96, 1.17, 30.54], [-7.94, 4.01, 29.56], [-0.68, 2.18, 28.97], [-6.7, 2.24, 28.41], [-1.33, 3.14, 27.37], [-0.65, 4.95, 26.84], [-7.95, 1.13, 26.19], [-2.5, 1.9, 47.18], [-3.36, 0.28, 46.37], [-1.4, 0.34, 45.78], [-4.08, 1.32, 44.85], [-3.36, 3.12, 44.21], [-2.64, 4.93, 43.59], [-2.63, 2.1, 42.65], [-3.35, 0.3, 42.03], [-1.4, 0.36, 41.43], [-4.07, 1.31, 40.45], [-3.36, 3.12, 39.84], [-2.65, 4.94, 39.25], [-2.64, 2.12, 38.26], [-3.35, 0.3, 37.66], [-1.4, 0.36, 37.06], [-4.07, 1.31, 36.08], [-3.36, 3.12, 35.48], [-2.65, 4.94, 34.88], [-2.64, 2.12, 33.89], [-3.35, 0.3, 33.29], [-1.4, 0.36, 32.7], [-4.07, 1.31, 31.71], [-3.35, 3.12, 31.12], [-2.64, 4.93, 30.5], [-2.65, 2.11, 29.55], [-3.36, 0.29, 28.92], [-1.44, 0.41, 28.33], [-4.04, 1.23, 27.3], [-3.29, 3.02, 26.71], [-2.53, 4.72, 25.98]], "relaxed_positions_A": [[-2.0, 3.24, 7.21], [-0.0, 4.36, 6.58], [-3.99, 5.63, 8.65], [-2.0, 1.41, 8.75], [-1.99, 2.83, 10.75], [-3.99, 4.25, 10.7], [-3.99, 0.0, 12.72], [-2.0, 1.41, 12.72], [-2.0, 2.82, 14.71], [-3.99, 4.23, 14.71], [-3.99, 0.0, 16.71], [-2.0, 1.41, 16.71], [-2.0, 2.82, 18.71], [-3.99, 4.23, 18.71], [-4.08, 0.09, 20.63], [-1.97, 1.34, 20.66], [-2.02, 2.91, 22.46], [-4.0, 4.22, 22.52], [-3.51, 5.46, 24.53], [-2.32, 1.87, 24.64], [-5.99, 3.24, 7.21], [-3.99, 4.36, 6.58], [-7.98, 5.63, 8.65], [-5.99, 1.41, 8.75], [-5.99, 2.83, 10.75], [-7.98, 4.25, 10.7], [0.0, 0.0, 12.72], [-5.99, 1.41, 12.72], [-5.99, 2.82, 14.71], [0.0, 4.23, 14.71], [0.0, 0.0, 16.71], [-5.99, 1.41, 16.71], [-5.99, 2.82, 18.71], [0.0, 4.23, 18.71], [-7.9, 5.6, 20.72], [-6.03, 1.51, 20.77], [-5.91, 2.78, 23.02], [-0.02, 4.24, 22.78], [-0.28, 0.44, 24.41], [-5.77, 0.74, 24.39], [-5.14, 0.01, 47.16], [-6.0, 4.04, 46.35], [-4.04, 4.09, 45.76], [-6.72, 5.07, 44.83], [-6.0, 1.23, 44.19], [-5.29, 3.04, 43.57], [-5.28, 0.21, 42.63], [-6.0, 4.05, 42.0], [-4.05, 4.12, 41.4], [-6.71, 5.06, 40.42], [-6.0, 1.23, 39.82], [-5.29, 3.05, 39.22], [-5.29, 0.23, 38.24], [-6.0, 4.05, 37.64], [-4.05, 4.12, 37.04], [-6.71, 5.06, 36.06], [-6.0, 1.23, 35.45], [-5.29, 3.05, 34.86], [-5.29, 0.23, 33.87], [-6.0, 4.05, 33.27], [-4.05, 4.12, 32.67], [-6.71, 5.06, 31.69], [-5.99, 1.23, 31.1], [-5.28, 3.05, 30.51], [-5.28, 0.22, 29.51], [-5.99, 4.04, 28.93], [-4.05, 4.09, 28.31], [-6.72, 5.02, 27.33], [-6.0, 1.28, 26.72], [-5.2, 3.03, 26.09], [-7.8, 3.77, 47.16], [-0.68, 2.16, 46.35], [-6.71, 2.21, 45.76], [-1.4, 3.19, 44.83], [-0.68, 5.0, 44.19], [-7.95, 1.16, 43.57], [-7.94, 3.97, 42.63], [-0.68, 2.17, 42.0], [-6.71, 2.24, 41.4], [-1.39, 3.18, 40.42], [-0.68, 5.0, 39.82], [-7.95, 1.17, 39.22], [-7.95, 3.99, 38.24], [-0.68, 2.17, 37.64], [-6.71, 2.24, 37.04], [-1.39, 3.18, 36.06], [-0.68, 5.0, 35.45], [-7.95, 1.17, 34.86], [-7.95, 3.99, 33.87], [-0.68, 2.17, 33.27], [-6.71, 2.24, 32.67], [-1.39, 3.18, 31.69], [-0.68, 5.0, 31.11], [-7.95, 1.16, 30.53], [-7.93, 3.99, 29.54], [-0.66, 2.18, 28.95], [-6.69, 2.23, 28.43], [-1.32, 3.16, 27.36], [-0.67, 4.98, 26.88], [-7.95, 1.15, 26.22], [-2.48, 1.89, 47.16], [-3.34, 0.28, 46.35], [-1.38, 0.33, 45.76], [-4.06, 1.31, 44.83], [-3.34, 3.11, 44.19], [-2.63, 4.92, 43.57], [-2.62, 2.09, 42.63], [-3.34, 0.29, 42.0], [-1.39, 0.36, 41.4], [-4.05, 1.3, 40.42], [-3.34, 3.11, 39.82], [-2.63, 4.93, 39.22], [-2.63, 2.11, 38.24], [-3.34, 0.29, 37.64], [-1.39, 0.36, 37.04], [-4.05, 1.3, 36.06], [-3.34, 3.11, 35.45], [-2.63, 4.93, 34.86], [-2.63, 2.11, 33.87], [-3.34, 0.29, 33.27], [-1.39, 0.36, 32.67], [-4.05, 1.3, 31.69], [-3.34, 3.11, 31.1], [-2.63, 4.93, 30.5], [-2.64, 2.11, 29.51], [-3.35, 0.28, 28.91], [-1.41, 0.39, 28.37], [-4.03, 1.22, 27.27], [-3.29, 3.02, 26.71], [-2.57, 4.75, 26.03]], "largest_force_eV_per_A": 0.069}, "notes_on_the_results": {"warnings": ["Alone, the slab of PtO₂ has states deep in its gap, as a face that isn't fully reconstructed does. Its bare levels, the dipole and the work may therefore be far from a real surface's, and so may the line-up where the crystals hardly bond.", "The joined cell has next to no gap in r²SCAN, so the offsets depend on how the states there are filled."]}, "run_times": ["structure search with the learned potential PET-MAD and D3 (130 atoms): 308 s on 16 vCPUs (Intel Xeon).", "r²SCAN+rVV10 potentials and edges of a bulk crystal in our DFT code, 2 runs (2 to 6 atoms): 5 s each on 16 vCPUs (AMD EPYC, Intel Xeon).", "HSE06 band edges of a bulk crystal in our DFT code, 2 runs (2 to 6 atoms): 6 s each on 16 vCPUs (AMD EPYC).", "r²SCAN+rVV10 relaxation of a slab in our DFT code, 3 runs (40 to 130 atoms): 30 to 348 s each on 16 vCPUs (AMD EPYC, Intel Xeon).", "r²SCAN+rVV10 single point of a slab in our DFT code, 3 runs (40 to 130 atoms): 48 to 297 s each on 16 vCPUs (Intel Xeon)."]}